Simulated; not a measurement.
{"reaction": "AlF3 + CH3C(O)OH → Al(CH3C(O)O)F2 + HF", "what": "Protolysis in the gas: the CH3C(O)O of CH3C(O)OH takes the place of F on Al, and that leaves with its H.", "abbreviations": {"CH3C(O)O": "acetate"}, "about": "One reaction of two uncharged molecules in the gas. The first is a precursor for atomic layer or chemical vapour deposition, a fragment of one or the product of its earlier exchanges, and the other a co-reactant, etchant, by-product or radical that it may meet. Such reactions run where doses overlap, and are only analogues of those on a surface. The reaction was listed by rule, so the same pair may react faster in another way, and its molecules may never have been made. Each is taken as a monomer, though some, such as BH3 and many of Al's, dimerise. Formulas show which atoms are joined, and no multiple bonds.", "method": {"program": "PySCF 2.15.1, in Gaussian basis sets with density fitting. Elements beyond Kr have scalar-relativistic core potentials, and lighter ones no relativity.", "search": "The learned potential OrbMol-v2 searched each molecule's shapes, conformers and spins. It sought the path from random guesses with the bonds half made, and by drawing the free molecules together, and followed each saddle down on both sides. Isomers of one complex are taken to interconvert freely.", "structures": "The lowest few forms of each molecule and the lowest path's saddles were relaxed in ωB97X-D3(BJ), in def2-TZVP with def2-SVP on C and H. So were that path's intermediates, and the reactants' complex and the deepest one where the potential binds them by over 34 kJ/mol, in one whole spin. That functional also gave the harmonic vibrations (by finite differences), the dipoles, the Mayer bond orders and the Hirshfeld charges, whose free atoms are spherical, spin-restricted Hartree–Fock ones.", "energies": "Single points on those structures in def2-TZVPD, with no counterpoise correction. ωB97M-V is the main method, and each molecule has the spin that is lowest in it. Open shells are unrestricted, and so is a singlet saddle, pair's complex or molecule with a partly filled d shell, where ωB97X-D3(BJ) finds that lower. Those states were tested for stability only in that functional, from which the others start. The d⁰ molecules of Cr, Ru and Os were tested too, unless a doubt says otherwise, but are taken as open shells only where all four functionals prefer that by 8 kJ/mol or more, since exact exchange favours it. Other singlet molecules are restricted and untested. r²SCAN has no exact exchange, and usually puts barriers too low. Spin–orbit coupling is left out, but for the levels of free O, OH and halogen atoms, which are from separate first-order PBE0 runs in our DFT code.", "CCSD(T)": "On restricted Hartree–Fock orbitals with a frozen core, in def2-TZVPP, plus MP2's change on going to def2-QZVPP. It isn't extrapolated to a complete basis. Transition metals' outer s and p shells, and the d shells of Ga to Br and In to I, are correlated in these valence bases with no counterpoise correction, which overbinds their saddles and complexes (by up to 26 kJ/mol, or 39%, in a few tests in MP2).", "thermal_terms": "Ideal gases at 1 bar, of rigid rotors with unscaled harmonic vibrations, each in one conformer. The entropy of modes under about 100 cm⁻¹ is damped by Grimme's formula. All the methods share these terms.", "rates": "Transition-state theory from the free reactants over each saddle, with Eckart's tunnelling. That is in series with their meeting, as hard spheres 5 Å across, and with the products' parting, by detailed balance with such a meeting (or for a single product, with its falling apart at kT/h). They're forward rates, in the limit of high pressure, with any complex in a steady state. An error of 10 kJ/mol changes one eightfold at 300 °C. The shared entropies' error can be tenfold too, and isn't in the spread."}, "known_errors": ["Against measurements on small molecules, ωB97M-V missed three of our five marks. Its reaction enthalpies are off by 7 kJ/mol on average (8%) in 27 cases with no transition metal, which passed, and by 20 (24%) in 14 with one, which missed. Its 16 rates of abstraction are off threefold on average, which passed. Its 12 other rates are off twentyfold, and their changes between like cases by 106%, which missed. The worst are its only two of transition metals: Ti(NMe2)4 with NH3 is ten million times too slow, for no known reason, and Fe(CO)4 with H2, which changes spin, 20,000 times too fast. Its 20 activation energies are off by 7 kJ/mol (42%), which missed. In that order CCSD(T), which lacks that Ti case, is off by 6%, 16%, elevenfold, eightfold and 21%. Four more cases have no calculated rate. Nearly all the rates are of silanes and germanes, and none is of Mo, W, Ru, Rh or Ir, nor of an exchange between centres, a silylation, an addition to an oxo or a transfer of O.", "In 47 random cases with a rate, most of them small, a separate search from other random starts gave one over ten times higher in 1 (2%), by 300,000 times, and over ten times lower in 2.", "DFT refines only the potential's lowest saddle for a stage, unless that fails. "], "molecules": {"AlF3": {"spin": "singlet", "reacting_bonds": ["Al–F 1.64 Å, order 1.15"], "charges_e": ["Al +0.86"], "dipole_D": 0.0, "symmetry_number": 6}, "CH3C(O)OH": {"spin": "singlet", "reacting_bonds": ["H–O 0.97 Å, order 0.95"], "dipole_D": 1.77, "symmetry_number": 1}, "Al(CH3C(O)O)F2": {"spin": "singlet", "reacting_bonds": ["Al–O 1.87 Å, order 0.68; summed over that group's 2 donor atoms, 1.35"], "charges_e": ["Al +0.69"], "dipole_D": 4.82, "symmetry_number": 2}, "HF": {"spin": "singlet", "reacting_bonds": ["H–F 0.93 Å, order 0.97"], "dipole_D": 1.9, "symmetry_number": 1}}, "reaction_enthalpy_at_298_K_kJ_mol": {"ωB97M-V": -51.1, "PW6B95-D3(BJ)": -52.4, "PBE0-D3(BJ)": -52.2, "r²SCAN-D4": -51.3, "CCSD(T)": -49.4, "range": "3.0 kJ/mol, 6% of their mean size", "signs": "agree"}, "of_which_zero_point_kJ_mol": -6.3, "reaction_entropy_at_298_K_J_mol_K": -28.3, "ωB97M-V_reaction_free_energy_at_1_bar_kJ_mol": {"100 °C": -40.3, "200 °C": -37.4, "300 °C": -34.6, "400 °C": -31.9}, "paths": [{"whole_spin": "singlet", "tries": 192, "path": "The lowest found. A lower one may exist.", "stages": [{"saddle_between": "the reactants' complex and the products' complex, by descents in DFT", "imaginary_mode_cm-1": "236i", "enthalpy_over_the_free_reactants_at_298_K_kJ_mol": {"ωB97M-V": -59.4, "PW6B95-D3(BJ)": -58.2, "PBE0-D3(BJ)": -57.8, "r²SCAN-D4": -63.7, "CCSD(T)": -54.7, "range": "9.0 kJ/mol, 15% of their mean size", "signs": "agree"}, "of_which_zero_point_kJ_mol": -0.1, "entropy_at_298_K_J_mol_K": -161.7, "parting": ["Al–F 2.00 Å, order 0.42", "H–O 1.66 Å, order 0.06"], "forming": ["Al–O 1.85 Å, order 0.73; summed over that group's 2 donor atoms, 1.07", "H–F 0.96 Å, order 0.84"], "charge_on_the_first_reactants_atoms_e": -0.09, "structure_Å": "Al 0.00 0.00 0.00; F 0.98 1.33 -0.04; F -0.30 -0.20 -1.97; F -1.62 0.10 0.32; C 2.28 -3.02 0.84; H 2.61 -3.65 0.01; H 3.16 -2.56 1.31; H 1.76 -3.61 1.60; C 1.40 -1.92 0.35; O 0.68 -1.25 1.18; O 1.35 -1.58 -0.87; H 0.41 -0.85 -2.03"}], "lowest_complexes_found": [{"what": "the reactants' complex", "enthalpy_over_the_free_reactants_at_298_K_kJ_mol": {"ωB97M-V": -173.9, "PW6B95-D3(BJ)": -172.4, "PBE0-D3(BJ)": -175.6, "r²SCAN-D4": -181.5, "range": "9.1 kJ/mol, 5% of their mean size", "signs": "agree"}, "entropy_at_298_K_J_mol_K": -163.9, "parting": ["Al–F 1.71 Å, order 0.86", "H–O 1.01 Å, order 0.85"], "forming": ["Al–O 1.87 Å, order 0.64", "H–F 1.56 Å, order 0.14"], "charge_on_the_first_reactants_atoms_e": -0.27}]}], "rates": {"°C": [100, 200, 300, 400], "log10_rate_constant_cm3_per_molecule_and_s": {"ωB97M-V": [-9.4, -9.4, -9.6, -10.0], "PW6B95-D3(BJ)": [-9.4, -9.4, -9.6, -10.1], "PBE0-D3(BJ)": [-9.4, -9.4, -9.7, -10.1], "r²SCAN-D4": [-9.4, -9.4, -9.5, -9.8], "CCSD(T)": [-9.4, -9.5, -9.8, -10.3], "range": [0.0, 0.1, 0.3, 0.5]}, "ωB97M-V_log10_chance_per_collision": [0.0, 0.0, -0.3, -0.7], "ωB97M-V_limited_at_300_°C_by": "the reactants' meeting, so this is only a ceiling, and the need to line up can make the real rate far lower", "ωB97M-V_tunnelling_factor_at_the_highest_saddle": [1.0, 1.0, 1.0, 1.0]}, "doubts": ["Some of these results are doubtful; see the notes after them."], "notes_on_the_results": {"doubts": ["Its highest saddle lies below the free reactants in electronic energy, where transition-state theory overstates the rate. No barrier was sought on the way into the complex before it.", "At 100 °C and 1 bar a complex's free energy in ωB97M-V is 72 kJ/mol under both the free reactants' and the products'. So once collisions have cooled it the pair can be held there, and the products may come far more slowly than this rate, which counts only free reactants."]}, "run_times": ["search over shapes, conformers and spins, with the learned potential OrbMol-v2, 4 runs (2 to 10 atoms): 12 to 27 s each on 4 vCPUs (AMD EPYC).", "ωB97X-D3(BJ) relaxations and vibrations, and single points in four functionals, in PySCF, 3 runs (2 to 8 atoms): 10 to 142 s each on 4 vCPUs (AMD EPYC).", "ωB97X-D3(BJ) relaxations and vibrations, and single points in four functionals, in PySCF (10 atoms): 230 s on 8 vCPUs (AMD EPYC).", "search for a reaction's path, with the learned potential OrbMol-v2, 2 runs (12 atoms): 283 to 539 s each on 16 vCPUs (AMD EPYC).", "ωB97X-D3(BJ) saddle search and vibrations, and single points in four functionals, in PySCF (12 atoms): 1,089 s on 8 vCPUs (AMD EPYC).", "ωB97X-D3(BJ) relaxation of a complex, its vibrations, and single points in four functionals, in PySCF (12 atoms): 613 s on 8 vCPUs (AMD EPYC).", "CCSD(T) in a triple-zeta basis, and MP2 in that and a quadruple-zeta one, in PySCF, 2 runs (10 to 12 atoms): 1,733 to 2,137 s each on 16 vCPUs (AMD EPYC, Intel Xeon).", "CCSD(T) in a triple-zeta basis, and MP2 in that and a quadruple-zeta one, in PySCF, 2 runs (2 to 4 atoms): 4 to 43 s each on 4 vCPUs (AMD EPYC).", "CCSD(T) in a triple-zeta basis, and MP2 in that and a quadruple-zeta one, in PySCF (8 atoms): 94 s on 8 vCPUs (AMD EPYC)."]}